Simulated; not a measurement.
{"property": "wetting of a surface by a metal: the energies of its first pseudomorphic layers", "metal": "Zr", "substrate": "monolayer WS₂", "series": ["Whole layers on monolayer WS₂, by the metal", "Whole layers of Zr, by the substrate"], "slab": "It's one free-standing layer. Its cell has 3 atoms.", "method": "Plane-wave PAW DFT, with a dipole correction, a 15×15 k-mesh and 0.15 eV of Gaussian smearing, from which the energies are extrapolated to none. r²SCAN+rVV10 (cutoff 450 eV) chose the structures. PBEsol (420 eV) and rev-vdW-DF2 (420 eV) relaxed those again wherever they give a value, with no wider search. Each of these has its own lattice constant. In the DFT code each final energy had a search for lower electronic states with collinear spins, which doesn't try every magnetic order. There is no spin–orbit, zero-point or thermal term, and no vibrations were calculated. The free atom is in each method's lowest state, which needn't be the real atom's.", "search": "Each layer has one atom in the face's smallest cell. It was relaxed from several symmetric places on each of the lowest stacks so far. Each method then relaxed the best again from a shifted start with no symmetry, while the other places may be saddles. Structures in which the metal tears the sheet weren't searched for, and can lie lower. The face's smallest cell allows nothing with a longer period, such as a slightly denser or looser layer, a dislocation, a ripple, or an alloy or antiferromagnetic order within a layer, any of which could lie lower. The clean face is unreconstructed too, which favours wetting where the real one reconstructs.", "definitions": "A layer's energy is the best stack's with it less the best without it, for each atom, over the unstrained bulk metal. If the first is negative, a whole layer is lower than large islands on this bare surface, so the metal wets it in equilibrium. If it's positive, this pseudomorphic layer alone doesn't wet.", "known_errors": "This method missed our own mark against measurements. In r²SCAN+rVV10 the first layer's sign gave the observed growth in 29 of 35 pairs, and wrongly said 'wets' in 1 and 'does not wet' in 5, while guessing that metals alone are wetted gets 29. Most of the latter misses are cobalt's. Real growth needn't be in equilibrium, and no nitride or carbide was among those pairs. On twelve of their own faces, metals' layers, which should be zero, were within 0.04 eV of it (about 1% of their cohesive energies). The smallest cell can hold a layer that isn't stable. ", "layers'_energies_over_the_bulk_metal_eV": {"layer 1": {"r²SCAN+rVV10": 1.0, "PBEsol": 0.97, "rev-vdW-DF2": 1.03}, "layer 2": {"r²SCAN+rVV10": -0.16, "PBEsol": -0.2, "rev-vdW-DF2": -0.23}, "layer 3": {"r²SCAN+rVV10": 0.07, "PBEsol": 0.01, "rev-vdW-DF2": 0.01}}, "agreement_on_the_sign": {"layer 1": "all 3 methods agree", "layer 2": "all 3 methods agree", "layer 3": "too close to tell, as a value is within 0.04 eV of zero"}, "first_layer's_change_of_the_surface_energy_J_per_m2": {"r²SCAN+rVV10": 1.84, "PBEsol": 1.81, "rev-vdW-DF2": 1.89}, "first_layer's_binding_against_free_atoms_eV": {"r²SCAN+rVV10": 4.96, "PBEsol": 5.82, "rev-vdW-DF2": 5.32}, "free_atom's_unpaired_electrons": {"r²SCAN+rVV10": 4.0, "PBEsol": 4.0, "rev-vdW-DF2": 2.0}, "bulk_metal_cohesive_energy_eV": {"r²SCAN+rVV10": 5.96, "PBEsol": 6.79, "rev-vdW-DF2": 6.35}, "in_r²SCAN+rVV10": {"surface_cell_ang": [[3.17, 0.0], [1.585, 2.745]], "bulk_metal": "hcp, with a = 3.234 Å and c = 5.139 Å", "principal_strains_of_the_layers_percent": {"against its own hcp (0001)": [-2.0, -2.0]}, "clean_slab": {"highest_filled_and_lowest_empty_level_on_the_mesh_from_the_vacuum_eV": [-5.95, -3.98]}, "with 1 layer": {"neighbours_beneath_from_the_first_layer_up": ["3 S at 2.53 Å, and straight above W at a depth of 3.43 Å"], "top_layer's_other_places_over_this_one_eV": {"1 S at 2.60 Å, and straight above S at a depth of 2.60 Å": 0.3}, "bader_charges_from_the_first_layer_up_e": [0.68], "Hirshfeld_moments_from_the_first_layer_up_muB": [0.86], "top_layer's_d_band_centre_within_-10_to_8_eV_of_the_Fermi_level_eV": 1.21, "work_function_eV": 4.1, "atoms_ang": ["S 1.585 0.915 1.978", "W 0.000 0.000 3.520", "S 1.585 0.915 5.200", "Zr 4.755 2.745 6.954"]}, "with 2 layers": {"neighbours_beneath_from_the_first_layer_up": ["3 S at 2.61 Å, and straight above W at a depth of 3.53 Å", "3 Zr at 3.10 Å, and straight above S at a depth of 4.37 Å"], "Hirshfeld_moments_from_the_first_layer_up_muB": [-0.03, 1.08], "top_layer's_d_band_centre_within_-10_to_8_eV_of_the_Fermi_level_eV": 1.48, "work_function_eV": 4.11, "atoms_ang": ["S 1.585 0.915 1.946", "W 0.000 0.000 3.494", "S 1.585 0.915 5.160", "Zr 4.755 2.745 7.020", "Zr 6.340 3.660 9.526"]}, "with 3 layers": {"neighbours_beneath_from_the_first_layer_up": ["3 S at 2.60 Å, and straight above W at a depth of 3.52 Å", "3 Zr at 3.20 Å, and straight above S at a depth of 4.47 Å", "3 Zr at 3.09 Å"], "Hirshfeld_moments_from_the_first_layer_up_muB": [0.0, -0.07, 0.83], "top_layer's_d_band_centre_within_-10_to_8_eV_of_the_Fermi_level_eV": 1.47, "work_function_eV": 4.16, "atoms_ang": ["S 1.585 0.915 1.921", "W 0.000 0.000 3.466", "S 1.585 0.915 5.135", "Zr 4.755 2.745 6.983", "Zr 6.340 3.660 9.607", "Zr 7.925 4.576 12.100"]}}, "run_times": ["r²SCAN+rVV10 scan of a sheet's lattice constant in the DFT code (3 atoms): 13 s on 8 vCPUs (AMD EPYC).", "r²SCAN+rVV10 relaxation of a clean slab (3 atoms): 20 s on 16 vCPUs (AMD EPYC).", "r²SCAN+rVV10 relaxation of whole layers, with the search for lower states, in the DFT code, 21 runs (4 to 6 atoms): 130 to 340 s each on 8 vCPUs (AMD EPYC, Intel Xeon).", "r²SCAN+rVV10 relaxation of whole layers from a shifted start, with no symmetry, in the DFT code, 3 runs (4 to 6 atoms): 28 to 72 s each on 8 vCPUs (AMD EPYC).", "PBEsol scan of a sheet's lattice constant in the DFT code (3 atoms): 12 s on 8 vCPUs (AMD EPYC).", "PBEsol relaxation of a clean slab (3 atoms): 4 s on 16 vCPUs (AMD EPYC).", "PBEsol relaxation of whole layers, with the search for lower states, in the DFT code, 3 runs (4 to 6 atoms): 56 to 60 s each on 8 vCPUs (AMD EPYC).", "PBEsol relaxation of whole layers from a shifted start, with no symmetry, in the DFT code, 3 runs (4 to 6 atoms): 16 to 34 s each on 8 vCPUs (AMD EPYC).", "rev-vdW-DF2 scan of a sheet's lattice constant in the DFT code (3 atoms): 23 s on 8 vCPUs (AMD EPYC).", "rev-vdW-DF2 relaxation of a clean slab (3 atoms): 4 s on 16 vCPUs (AMD EPYC).", "rev-vdW-DF2 relaxation of whole layers, with the search for lower states, in the DFT code, 3 runs (4 to 6 atoms): 63 to 76 s each on 8 vCPUs (AMD EPYC).", "rev-vdW-DF2 relaxation of whole layers from a shifted start, with no symmetry, in the DFT code, 3 runs (4 to 6 atoms): 19 to 36 s each on 8 vCPUs (AMD EPYC).", "r²SCAN+rVV10 single point of a clean slab, with the search for lower states, in the DFT code (3 atoms): 15 s on 16 vCPUs (AMD EPYC).", "r²SCAN+rVV10 states of a free atom in the DFT code (1 atoms): 291 s on 8 vCPUs (AMD EPYC).", "r²SCAN+rVV10 relaxation of a bulk metal in the DFT code (2 atoms): 15 s on 8 vCPUs (AMD EPYC).", "PBEsol single point of a clean slab, with the search for lower states, in the DFT code (3 atoms): 9 s on 16 vCPUs (AMD EPYC).", "PBEsol states of a free atom in the DFT code (1 atoms): 100 s on 8 vCPUs (AMD EPYC).", "PBEsol relaxation of a bulk metal in the DFT code (2 atoms): 10 s on 8 vCPUs (AMD EPYC).", "rev-vdW-DF2 single point of a clean slab, with the search for lower states, in the DFT code (3 atoms): 11 s on 16 vCPUs (AMD EPYC).", "rev-vdW-DF2 states of a free atom in the DFT code (1 atoms): 60 s on 8 vCPUs (AMD EPYC).", "rev-vdW-DF2 relaxation of a bulk metal in the DFT code (2 atoms): 14 s on 8 vCPUs (AMD EPYC)."]}